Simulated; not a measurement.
{"series": "Ordered monolayers: R–COOH → RCOO* + ½ H₂; bare Cu(100); 3.16 molecules per nm²", "what_changes": "the tail", "about": "These values are gathered from the members' own records, and the series may have further members that aren't given here. A pair of members is compared in the methods that have both. The methods disagree on it if two put it in opposite orders, each by more than any stated margin, and it's otherwise too close to tell if one is within that margin. Signs are counted likewise. A percentage is null where the mean size is within the margin. Agreement between methods doesn't show that they're right.", "quantities": [{"quantity": "the energy of the equation, per molecule, in eV", "methods_and_checks": ["Plane-wave PAW DFT in VASP 6.6.1, at 0 K with no vibrations. rev-vdW-DF2 relaxed the structures, and r²SCAN+rVV10, optB88-vdW and BEEF-vdW are single points on those. These calculations missed our marks against measured monolayers, as their changes of work function are off by 69 to 87%, mostly too negative, and their energies are unchecked. A second, harder search of 55 random layers found a packing over 0.1 eV lower for 3 of them, by up to 0.3 eV (16%). It moved their changes of work function, which depend strongly on the packing, by about 0.14 eV (12%) on average, and by up to 1.6 eV."], "members": [{"member": "R = 1H,1H,2H,2H-perfluorohexyl", "rev-vdW-DF2": -1.28, "r²SCAN+rVV10": -1.68, "optB88-vdW": -1.64, "BEEF-vdW": -1.06}, {"member": "R = pentafluorophenyl", "rev-vdW-DF2": -1.37, "r²SCAN+rVV10": -1.74, "optB88-vdW": -1.68, "BEEF-vdW": -1.07}, {"member": "R = 1H,1H,2H,2H-perfluorodecyl", "rev-vdW-DF2": -1.43, "r²SCAN+rVV10": -1.87, "optB88-vdW": -1.98, "BEEF-vdW": -1.3}, {"member": "R = 12,12,12-trifluorododecyl", "rev-vdW-DF2": -1.87, "r²SCAN+rVV10": -2.17, "optB88-vdW": -2.4, "BEEF-vdW": -1.49}], "agreement": {"margin": 0.1, "all methods": {"on_each_member's_sign": {"agree": 4, "disagree": 0}, "on_each_pair's_order": {"agree": 4, "disagree": 0, "too_close_to_tell": 2}}, "r²SCAN+rVV10 against rev-vdW-DF2": {"on_each_member's_sign": {"agree": 4, "disagree": 0}, "on_each_pair's_order": {"agree": 4, "disagree": 0, "too_close_to_tell": 2}, "mean_difference": -0.377, "mean_absolute_difference_as_percent_of_the_mean_size": 25.4, "mean_absolute_difference_in_changes_between_members_as_percent_of_their_mean_size": 24.6}, "optB88-vdW against rev-vdW-DF2": {"on_each_member's_sign": {"agree": 4, "disagree": 0}, "on_each_pair's_order": {"agree": 4, "disagree": 0, "too_close_to_tell": 2}, "mean_difference": -0.437, "mean_absolute_difference_as_percent_of_the_mean_size": 29.4, "mean_absolute_difference_in_changes_between_members_as_percent_of_their_mean_size": 48.6}, "BEEF-vdW against rev-vdW-DF2": {"on_each_member's_sign": {"agree": 4, "disagree": 0}, "on_each_pair's_order": {"agree": 4, "disagree": 0, "too_close_to_tell": 2}, "mean_difference": 0.258, "mean_absolute_difference_as_percent_of_the_mean_size": 17.3, "mean_absolute_difference_in_changes_between_members_as_percent_of_their_mean_size": 45.4}}}, {"quantity": "the change of work function, in eV", "methods_and_checks": ["Plane-wave PAW DFT in VASP 6.6.1, at 0 K with no vibrations. rev-vdW-DF2 relaxed the structures, and r²SCAN+rVV10, optB88-vdW and BEEF-vdW are single points on those. These calculations missed our marks against measured monolayers, as their changes of work function are off by 69 to 87%, mostly too negative, and their energies are unchecked. A second, harder search of 55 random layers found a packing over 0.1 eV lower for 3 of them, by up to 0.3 eV (16%). It moved their changes of work function, which depend strongly on the packing, by about 0.14 eV (12%) on average, and by up to 1.6 eV."], "members": [{"member": "R = 1H,1H,2H,2H-perfluorohexyl", "rev-vdW-DF2": 0.66, "r²SCAN+rVV10": 0.64, "optB88-vdW": 0.65, "BEEF-vdW": 0.82}, {"member": "R = pentafluorophenyl", "rev-vdW-DF2": 0.13, "r²SCAN+rVV10": 0.08, "optB88-vdW": 0.17, "BEEF-vdW": 0.29}, {"member": "R = 1H,1H,2H,2H-perfluorodecyl", "rev-vdW-DF2": 0.6, "r²SCAN+rVV10": 0.58, "optB88-vdW": 0.62, "BEEF-vdW": 0.77}, {"member": "R = 12,12,12-trifluorododecyl", "rev-vdW-DF2": -0.18, "r²SCAN+rVV10": -0.22, "optB88-vdW": -0.17, "BEEF-vdW": -0.03}], "agreement": {"margin": 0.3, "all methods": {"on_each_member's_sign": {"agree": 2, "disagree": 0, "too_close_to_tell": 2}, "on_each_pair's_order": {"agree": 4, "disagree": 0, "too_close_to_tell": 2}}, "r²SCAN+rVV10 against rev-vdW-DF2": {"on_each_member's_sign": {"agree": 2, "disagree": 0, "too_close_to_tell": 2}, "on_each_pair's_order": {"agree": 4, "disagree": 0, "too_close_to_tell": 2}, "mean_difference": -0.0325, "mean_absolute_difference_as_percent_of_the_mean_size": 8.3, "mean_absolute_difference_in_changes_between_members_as_percent_of_their_mean_size": 3.7}, "optB88-vdW against rev-vdW-DF2": {"on_each_member's_sign": {"agree": 2, "disagree": 0, "too_close_to_tell": 2}, "on_each_pair's_order": {"agree": 5, "disagree": 0, "too_close_to_tell": 1}, "mean_difference": 0.015, "mean_absolute_difference_as_percent_of_the_mean_size": 5.1, "mean_absolute_difference_in_changes_between_members_as_percent_of_their_mean_size": 5.4}, "BEEF-vdW against rev-vdW-DF2": {"on_each_member's_sign": {"agree": 2, "disagree": 0, "too_close_to_tell": 2}, "on_each_pair's_order": {"agree": 5, "disagree": 0, "too_close_to_tell": 1}, "mean_difference": 0.16, "mean_absolute_difference_as_percent_of_the_mean_size": 40.8, "mean_absolute_difference_in_changes_between_members_as_percent_of_their_mean_size": 2.0}}}]}